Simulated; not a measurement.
{"what": "One Ar atom of 25 eV hits bare Si(111), with adatoms and rest atoms (2×2), along the normal, as an ion from a plasma would", "aimed_at": "a point 0.1 Å from the highest Si atom", "series": "Other records change one of the energy, the projectile, the angle, the aim and the surface.", "method": "Born–Oppenheimer dynamics on r²SCAN forces from plane-wave PAW DFT in VASP, at a cutoff of 400 eV, with the PAW files Si_GW, H_GW and Ar_GW, the Γ point, Gaussian smearing of 0.08 eV and no dipole correction. Our script moved the atoms by velocity Verlet, with a varying time step. The slab was relaxed in r²SCAN, to forces of 0.03 eV/Å, and starts at rest, with no thermal or zero-point motion. The Ar arrives as a neutral atom with 25 eV far from the surface, and stands for an ion that has been neutralised on its way in. The atoms at the slab's back are on weak springs, with friction and a mass of at least 16 daltons, so that they take up the shock as a deep solid would. Atoms over 5.0 Å to the side of the first contact have a weaker friction, which takes up what would have spread sideways, unless the projectile has touched them or they're off their sites. Spin-polarised states are tried as atoms come loose. They're also tried every 70 steps while a bond is broken. If a trial's state is lower, and the atom or group that gains the moment is loose, that gets the difference back as motion, having been pulled back by too high a state. Otherwise the difference is lost. Whatever comes clear of the slab is taken out of the cell, and its energy is corrected for the rest of its way by calculating it and the slab apart. The run ends 60 fs after the last atom had 1 eV or was on its way out, or at a limit of time or steps. It goes on for up to 510 fs after the hardest collision while a halogen, or a projectile heavier than He, is driven in and most of the energy is potential, since it may then rebound. If a bond has changed, an atom other than H is over 2 Å from its place, or the slab has gained or lost an atom, it's then relaxed with its back held, which is a sudden quench. Any fall to another spin state that VASP made by itself, between trials, counts in the total's error.", "surface": "The slab was cut from the bulk crystal, with 3 bilayers, adatoms on T4 sites and an H-capped back. The lowest bilayer and its H are held. The (2×2) pattern is a model of the real face's larger 7×7 reconstruction. The cell is Si₇₅H₁₂, over 154 Å², and 9.7 Å thick. Here only 36 atoms count as its back, and the rest are free.", "known_errors": "This is one trajectory, and no yield or mean. The first collision changes smoothly with the aim and the energy, but what leaves and what damage stays can change wholly with a shift of a few tenths of an Å, as a real surface's vibrations would bring. The surface is undamaged, where one under a plasma is soon disordered. The electrons stay in their ground state, so an ion's neutralisation energy and any heating of the electrons are left out. The usual cells' sizes and frictions were tested with the learned potential NEP89 and a ZBL repulsion, on 780 impacts of Ar at 25 to 75 eV on 13 surfaces, against cells of about 800 to 1,500 atoms, which for the amorphous ones were wider but no deeper. The projectile's fate was the same in 97%, and the energy that it kept differed by a mean 0.4% of the impact's. Where either cell lost an atom off its top, both lost as many in about 70%. The counts of broken bonds differed by 28% of their mean. This sort of impact hasn't been checked against measurements.", "depths": "Depths count down from the host's top, which is the highest atom of its own elements in the slab at rest, outside any loose molecule, and are negative above that. Bonds are judged by distance.", "first_atoms_near_the_line_of_flight_in_r²SCAN": [{"atom": "Si", "depth_Å": 0.0, "off_the_line_by_Å": 0.1, "bonded_to": "4 Si", "its_shortest_bond_Å": 2.4}, {"atom": "Si", "depth_Å": 2.4, "off_the_line_by_Å": 0.1, "bonded_to": "5 Si", "its_shortest_bond_Å": 2.27}, {"atom": "Si", "depth_Å": 4.67, "off_the_line_by_Å": 0.1, "bonded_to": "4 Si", "its_shortest_bond_Å": 2.27}], "outcome_in_r²SCAN": "The Ar is reflected, and keeps 1.11 eV (4.4% of its energy). Knocked out through the back: Si. The impact reaches the slab's back, so the slab wasn't relaxed.", "the_trajectory_in_r²SCAN": {"fs": 182, "steps": 111, "the_projectile's_greatest_depth_Å": -0.92, "its_closest_approaches_Å": {"Si": 1.5}, "falls_to_a_lower_electronic_state": ["0.25 eV at 94 fs", "0.16 eV at 107 fs, of which 0.15 went back into motion", "0.05 eV at 114 fs"], "what_came_clear": [{"what": "Ar", "through": "the top", "clear_after_fs": 114, "kinetic_energy_far_away_eV": 1.11, "degrees_from_the_normal": 19, "turned_by_degrees": 161, "cost_of_the_rest_of_its_way_when_taken_out_eV": 0.03}, {"what": "Si", "through": "the back", "clear_after_fs": 121, "from_depths_Å": [4.7], "kinetic_energy_far_away_eV": 12.51, "degrees_from_the_normal": 2, "cost_of_the_rest_of_its_way_when_taken_out_eV": 0.09}], "greatest_kinetic_energy_of_one_of_the_slab's_atoms_eV": {"Si": {"in_the_trajectory": 17.34, "from_a_head-on_collision_of_two_free_atoms": 24.24}}, "where_the_energy_is_at_the_end_eV": {"the_motion_of_all_that_left": 13.62, "the_motion_of_all_that_stayed": 1.63, "potential_energy": 7.4, "taken_up_by_friction": 1.9, "lost_in_changes_of_electronic_state": 0.31, "lost_by_the_total's_error": 0.14}, "some_steps": {"columns": ["fs", "the projectile's depth, Å", "its kinetic energy, eV", "its nearest atom, Å", "the slab's kinetic energy, eV", "the potential energy, eV"], "rows": [[1.2, -3.77, 25.01, "Si 3.77", 0.0, -0.01], [7.1, -3.12, 24.96, "Si 3.12", 0.0, 0.05], [13.0, -2.47, 24.45, "Si 2.48", 0.0, 0.55], [19.1, -1.82, 21.69, "Si 1.86", 0.15, 3.15], [24.7, -1.32, 10.04, "Si 1.50", 4.15, 10.92], [27.7, -1.16, 3.5, "Si 1.56", 11.5, 9.98], [68.8, -1.17, 0.75, "Si 2.64", 16.11, 8.03], [97.2, -1.76, 1.13, "Si 3.54", 15.71, 7.22], [140.0, null, null, null, 2.33, 7.19], [182.0, null, null, null, 1.64, 7.4]]}}, "the_hardest_collision": {"about": "The step with the greatest force on the projectile, before anything had left. Its potential energy counts from the slab at rest and the projectile far away, and is a single point in each method on r²SCAN's structures. ", "fs": 24.7, "depth_Å": -1.32, "nearest_atom": "Si", "distance_Å": 1.5, "r²SCAN_force_eV_per_Å": 40.9, "the_projectile's_kinetic_energy_eV": 10.04, "potential_energy_eV": {"r²SCAN": 10.92, "r²SCAN+rVV10": 10.82, "PBEsol": 10.69, "RPBE": 11.51}, "the_methods'_spread": "0.82 eV, which is 3% of the impact's energy"}, "starting_structure": {"about": "36 atoms at and beneath the first contact, relaxed in r²SCAN. All places are in Cartesian Å, with x and y from the aim, and z from the host's top. The line of flight crosses x = y = 0 at z = 0.00.", "cell": [[13.315, 0.0, 0.0], [-6.657, 11.531, 0.0], [0.0, 0.0, 23.7]], "r²SCAN_gap_on_these_k-points_eV": 0.8, "atoms": ["Si -0.09 -0.03 0.00", "Si 4.34 -0.03 -0.70", "Si -2.31 3.81 -0.70", "Si -2.31 -3.88 -0.70", "Si 0.96 1.79 -1.28", "Si 0.96 -1.86 -1.28", "Si -2.20 -0.03 -1.28", "Si 4.46 3.81 -1.28", "Si 4.46 -3.88 -1.28", "Si 0.96 5.83 -1.28", "Si 0.96 -5.90 -1.28", "Si -5.70 1.99 -1.28", "Si -5.70 -2.06 -1.28", "Si 3.31 1.76 -1.81", "Si 3.31 -1.83 -1.81", "Si -0.24 3.81 -1.81", "Si -0.24 -3.88 -1.81", "Si -3.35 2.01 -1.81", "Si -3.35 -2.08 -1.81", "Si 6.42 -0.03 -1.81", "Si -3.35 5.61 -1.81", "Si -3.35 -5.68 -1.81", "Si -0.09 -0.03 -2.40", "Si 3.23 1.90 -4.21", "Si 3.23 -1.97 -4.21", "Si -0.08 3.81 -4.21", "Si -0.08 -3.88 -4.21", "Si -3.43 1.88 -4.21", "Si -3.43 -1.94 -4.21", "Si -0.09 -0.03 -4.67", "Si 2.13 3.81 -5.07", "Si 2.13 -3.88 -5.07", "Si -4.53 -0.03 -5.07", "Si 2.19 -0.03 -5.11", "Si -1.24 1.95 -5.11", "Si -1.24 -2.02 -5.11"]}, "run_times": ["r²SCAN relaxation in VASP (87 atoms): 328 s on 32 vCPUs (Intel Xeon).", "single points of a free atom or molecule in VASP, in several spin states (r²SCAN), 2 runs (1 atoms): 32 to 36 s each on 16 vCPUs (AMD EPYC, Intel Xeon).", "a leg of a r²SCAN trajectory in VASP, 2 runs (88 atoms): 1,038 to 7,359 s each on 32 vCPUs (AMD EPYC).", "single points in VASP (r²SCAN, r²SCAN+rVV10, PBEsol, RPBE), 2 runs (87 to 88 atoms): 107 to 541 s each on 32 vCPUs (AMD EPYC).", "single points of a free atom or molecule in VASP, in several spin states (r²SCAN, r²SCAN+rVV10, PBEsol, RPBE) (1 atoms): 54 s on 16 vCPUs (AMD EPYC).", "r²SCAN single point in VASP, with Bader's charges by critic2 (87 atoms): 107 s on 32 vCPUs (AMD EPYC)."]}